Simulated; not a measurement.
{"series": "Ordered monolayers: R–SH → RS* + H*; bare MgO(100); 3.25 molecules per nm²", "what_changes": "the tail", "about": "These values are gathered from the members' own records, and the series may have further members that aren't given here. A pair of members is compared in the methods that have both. The methods disagree on it if two put it in opposite orders, each by more than any stated margin, and it's otherwise too close to tell if one is within that margin. Signs are counted likewise. A percentage is null where the mean size is within the margin. Agreement between methods doesn't show that they're right.", "quantities": [{"quantity": "the energy of the equation, per molecule, in eV", "methods_and_checks": ["Plane-wave PAW DFT in VASP 6.6.1, at 0 K with no vibrations. rev-vdW-DF2 relaxed the structures, and r²SCAN+rVV10, optB88-vdW and BEEF-vdW are single points on those. These calculations missed our marks against measured monolayers, as their changes of work function are off by 69 to 87%, mostly too negative, and their energies are unchecked. A second, harder search of 55 random layers found a packing over 0.1 eV lower for 3 of them, by up to 0.3 eV (16%). It moved their changes of work function, which depend strongly on the packing, by about 0.14 eV (12%) on average, and by up to 1.6 eV."], "members": [{"member": "R = butyl", "note": "Protons moved as it relaxed. In each cell the molecules have given 1 to the face, where by the equation they give 2. The values are of the relaxed structure.", "rev-vdW-DF2": -0.79, "r²SCAN+rVV10": -0.91, "optB88-vdW": -0.97, "BEEF-vdW": -0.49}, {"member": "R = phenyl", "note": "Protons moved as it relaxed. In each cell the molecules have given 1 to the face, where by the equation they give 2. The values are of the relaxed structure.", "rev-vdW-DF2": -0.86, "r²SCAN+rVV10": -1.0, "optB88-vdW": -1.04, "BEEF-vdW": -0.54}, {"member": "R = octyl", "note": "Protons moved as it relaxed. In each cell the molecules have given 1 to the face, where by the equation they give 2. The values are of the relaxed structure.", "rev-vdW-DF2": -1.13, "r²SCAN+rVV10": -1.23, "optB88-vdW": -1.43, "BEEF-vdW": -0.82}, {"member": "R = 1H,1H,2H,2H-perfluorodecyl", "note": "Protons moved as it relaxed. In each cell the molecules have given 1 to the face, where by the equation they give 2. The values are of the relaxed structure.", "rev-vdW-DF2": -1.13, "r²SCAN+rVV10": -1.37, "optB88-vdW": -1.64, "BEEF-vdW": -1.16}, {"member": "R = dodecyl", "note": "Protons moved as it relaxed. In each cell the molecules have given 1 to the face, where by the equation they give 2. The values are of the relaxed structure.", "rev-vdW-DF2": -1.47, "r²SCAN+rVV10": -1.59, "optB88-vdW": -1.91, "BEEF-vdW": -1.05}, {"member": "R = octadecyl", "note": "Protons moved as it relaxed. In each cell the molecules have given 1 to the face, where by the equation they give 2. The values are of the relaxed structure.", "rev-vdW-DF2": -1.98, "r²SCAN+rVV10": -2.12, "optB88-vdW": -2.64, "BEEF-vdW": -1.43}], "agreement": {"margin": 0.1, "all methods": {"on_each_member's_sign": {"agree": 6, "disagree": 0}, "on_each_pair's_order": {"agree": 12, "disagree": 1, "too_close_to_tell": 2}}, "r²SCAN+rVV10 against rev-vdW-DF2": {"on_each_member's_sign": {"agree": 6, "disagree": 0}, "on_each_pair's_order": {"agree": 13, "disagree": 0, "too_close_to_tell": 2}, "mean_difference": -0.143, "mean_absolute_difference_as_percent_of_the_mean_size": 11.7, "mean_absolute_difference_in_changes_between_members_as_percent_of_their_mean_size": 10.0}, "optB88-vdW against rev-vdW-DF2": {"on_each_member's_sign": {"agree": 6, "disagree": 0}, "on_each_pair's_order": {"agree": 13, "disagree": 0, "too_close_to_tell": 2}, "mean_difference": -0.378, "mean_absolute_difference_as_percent_of_the_mean_size": 30.8, "mean_absolute_difference_in_changes_between_members_as_percent_of_their_mean_size": 45.4}, "BEEF-vdW against rev-vdW-DF2": {"on_each_member's_sign": {"agree": 6, "disagree": 0}, "on_each_pair's_order": {"agree": 12, "disagree": 1, "too_close_to_tell": 2}, "mean_difference": 0.312, "mean_absolute_difference_as_percent_of_the_mean_size": 26.2, "mean_absolute_difference_in_changes_between_members_as_percent_of_their_mean_size": 42.0}}}, {"quantity": "the change of work function, in eV", "methods_and_checks": ["Plane-wave PAW DFT in VASP 6.6.1, at 0 K with no vibrations. rev-vdW-DF2 relaxed the structures, and r²SCAN+rVV10, optB88-vdW and BEEF-vdW are single points on those. These calculations missed our marks against measured monolayers, as their changes of work function are off by 69 to 87%, mostly too negative, and their energies are unchecked. A second, harder search of 55 random layers found a packing over 0.1 eV lower for 3 of them, by up to 0.3 eV (16%). It moved their changes of work function, which depend strongly on the packing, by about 0.14 eV (12%) on average, and by up to 1.6 eV."], "members": [{"member": "R = butyl", "note": "Protons moved as it relaxed. In each cell the molecules have given 1 to the face, where by the equation they give 2. The values are of the relaxed structure.", "rev-vdW-DF2": 0.55, "r²SCAN+rVV10": 0.59, "optB88-vdW": 0.56, "BEEF-vdW": 0.61}, {"member": "R = phenyl", "note": "Protons moved as it relaxed. In each cell the molecules have given 1 to the face, where by the equation they give 2. The values are of the relaxed structure.", "rev-vdW-DF2": 0.54, "r²SCAN+rVV10": 0.58, "optB88-vdW": 0.55, "BEEF-vdW": 0.61}, {"member": "R = octyl", "note": "Protons moved as it relaxed. In each cell the molecules have given 1 to the face, where by the equation they give 2. The values are of the relaxed structure.", "rev-vdW-DF2": 0.86, "r²SCAN+rVV10": 0.92, "optB88-vdW": 0.86, "BEEF-vdW": 0.91}, {"member": "R = 1H,1H,2H,2H-perfluorodecyl", "note": "Protons moved as it relaxed. In each cell the molecules have given 1 to the face, where by the equation they give 2. The values are of the relaxed structure.", "rev-vdW-DF2": 1.72, "r²SCAN+rVV10": 1.78, "optB88-vdW": 1.74, "BEEF-vdW": 1.8}, {"member": "R = dodecyl", "note": "Protons moved as it relaxed. In each cell the molecules have given 1 to the face, where by the equation they give 2. The values are of the relaxed structure.", "rev-vdW-DF2": 0.48, "r²SCAN+rVV10": 0.52, "optB88-vdW": 0.49, "BEEF-vdW": 0.54}, {"member": "R = octadecyl", "note": "Protons moved as it relaxed. In each cell the molecules have given 1 to the face, where by the equation they give 2. The values are of the relaxed structure.", "rev-vdW-DF2": 0.57, "r²SCAN+rVV10": 0.62, "optB88-vdW": 0.58, "BEEF-vdW": 0.63}], "agreement": {"margin": 0.3, "all methods": {"on_each_member's_sign": {"agree": 6, "disagree": 0}, "on_each_pair's_order": {"agree": 6, "disagree": 0, "too_close_to_tell": 9}}, "r²SCAN+rVV10 against rev-vdW-DF2": {"on_each_member's_sign": {"agree": 6, "disagree": 0}, "on_each_pair's_order": {"agree": 8, "disagree": 0, "too_close_to_tell": 7}, "mean_difference": 0.0483, "mean_absolute_difference_as_percent_of_the_mean_size": 6.1, "mean_absolute_difference_in_changes_between_members_as_percent_of_their_mean_size": 2.4}, "optB88-vdW against rev-vdW-DF2": {"on_each_member's_sign": {"agree": 6, "disagree": 0}, "on_each_pair's_order": {"agree": 7, "disagree": 0, "too_close_to_tell": 8}, "mean_difference": 0.01, "mean_absolute_difference_as_percent_of_the_mean_size": 1.3, "mean_absolute_difference_in_changes_between_members_as_percent_of_their_mean_size": 1.4}, "BEEF-vdW against rev-vdW-DF2": {"on_each_member's_sign": {"agree": 6, "disagree": 0}, "on_each_pair's_order": {"agree": 6, "disagree": 0, "too_close_to_tell": 9}, "mean_difference": 0.0633, "mean_absolute_difference_as_percent_of_the_mean_size": 8.1, "mean_absolute_difference_in_changes_between_members_as_percent_of_their_mean_size": 2.5}}}]}